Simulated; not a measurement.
{"formula": "EuZnH4", "space_group": "Pnma", "property": "Bader charges", "method": {"name": "r²SCAN, with Bader's analysis of the density", "program": "our DFT code", "known_error": "In our tests on over 100 crystals, our DFT code's and VASP's mean charges of an element differed by 0.01 e in the median, and by about 0.3 e at most, in perchlorates, where our DFT code's match a calculation with all the electrons."}, "notes": ["A Bader charge is not an oxidation state: in a salt it's usually smaller, and in an alloy it also counts how the atoms share the space.", "Our own script averages the atoms' charges, and gives any maximum of the density on a bond between two like atoms of a non-metal or metalloid to those atoms.", "The remaining notes are on the crystal's structure and ground state.", "r²SCAN can make the volume of a compound of divalent Eu 5% too small.", "r²SCAN puts europium's filled 4f states too high, so the real gap may be much wider than r²SCAN's.", "r²SCAN can choose the wrong magnetic order, or give one to a crystal that really has none."], "values": {"mean_charges_e": {"Eu": 1.51, "Zn": 0.61, "H": -0.53}, "mean_basin_volumes_Å3": {"Eu": 19.4, "Zn": 14.3, "H": 8.2}}, "structure": {"cell": {"a": 8.299, "b": 4.899, "c": 6.545}, "sites": [["Eu", "4c", 0.1862, 0.25, 0.1524], ["Zn", "4c", 0.0509, 0.25, 0.6816], ["H", "4c", 0.1962, 0.25, 0.5174], ["H", "4c", 0.3604, 0.25, 0.8645], ["H", "8d", 0.0838, 0.5144, 0.8317]], "relaxed_in": "r²SCAN", "starting_structure": "a guess, made by putting other elements into another crystal's structure, and relaxing or resizing it with learned potentials"}, "ground_state": {"method": "r²SCAN", "program": "our DFT code", "energy_above_hull_meV_per_atom": 0, "magnetic_order": "ferromagnetic"}, "run_times": {"this_property": ["Our DFT code, r²SCAN single point with Bader charges (24 atoms, 144 k-points, spin-polarised): 27 s on 16 vCPUs (AMD EPYC)."]}}